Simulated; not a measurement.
{"formula": "Ni4Ag2Si7", "space_group": "C2/m", "property": "Bader charges", "method": {"name": "r²SCAN, with Bader's analysis of the density", "program": "our DFT code", "known_error": "In our tests on over 100 crystals, our DFT code's and VASP's mean charges of an element differed by 0.01 e in the median, and by about 0.3 e at most, in perchlorates, where our DFT code's match a calculation with all the electrons."}, "notes": ["Sites are numbered by element in the order of the structure's list, and are given only where an element's atoms differ by 0.05 e or more.", "A Bader charge is not an oxidation state: in a salt it's usually smaller, and in an alloy it also counts how the atoms share the space.", "Our own script averages the atoms' charges, and gives any maximum of the density on a bond between two like atoms of a non-metal or metalloid to those atoms.", "Electrons between the atoms, as in an electride, count as an atom's unless the density has a maximum there."], "structure": {"cell": {"a": 12.748, "b": 3.757, "c": 7.993, "beta": 109.94}, "sites": [["Ni", "4i", 0.1541, 0, 0.5867], ["Ni", "4i", 0.4926, 0, 0.8338], ["Ag", "4i", 0.3041, 0, 0.9101], ["Si", "2a", 0, 0, 0], ["Si", "4i", 0.0053, 0, 0.3324], ["Si", "4i", 0.3337, 0, 0.5749], ["Si", "4i", 0.3513, 0, 0.2499]], "relaxed_in": "r²SCAN", "starting_structure": "a guess, made by putting other elements into another crystal's structure, and relaxing or resizing it with learned potentials"}, "values": {"mean_charges_e": {"Ni": -0.85, "Ag": -0.05, "Si": 0.5}, "charges_of_unlike_sites_e": {"Ni1": -0.98, "Ni2": -0.72, "Si1": 0.32, "Si2": 0.61, "Si3": 0.56, "Si4": 0.43}, "mean_basin_volumes_Å3": {"Ni": 13.0, "Ag": 17.8, "Si": 13.2}}, "ground_state": {"method": "r²SCAN", "program": "our DFT code", "energy_above_hull_meV_per_atom": 36, "magnetic_order": "none"}, "run_times": {"this_property": ["Our DFT code, r²SCAN single point with Bader charges (13 atoms, 525 k-points): 30 s on 16 vCPUs (AMD EPYC)."]}}